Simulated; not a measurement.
{"property": "nucleation of a metal on a surface: a small cluster, flat against heaped", "metal": "Ru", "atoms": 4, "substrate": "bare monoclinic ZrO₂(-111)", "series": ["Ru clusters on bare monoclinic ZrO₂(-111), by the number of atoms", "Clusters of 4 atoms on bare monoclinic ZrO₂(-111), by the metal", "Clusters of 4 Ru atoms, by the substrate"], "slab": "The slab was cut from the bulk crystal, with 3 trilayers, of which the lowest is held. Its back is bare and relaxed. Its cell has 108 atoms.", "method": "Plane-wave PAW DFT, with a dipole correction, a 2×2 k-mesh and 0.03 eV of Gaussian smearing, from which the energies are extrapolated to none. r²SCAN+rVV10 (cutoff 570 eV) chose the structures. PBEsol (510 eV) and rev-vdW-DF2 (510 eV) relaxed those again wherever they give a value, with no wider search. All are on r²SCAN+rVV10's lattice. HSE06+D3(BJ) (510 eV) gives single points on r²SCAN+rVV10's structures. In the DFT code each final energy had a search for lower electronic states with collinear spins, which doesn't try every magnetic order. There is no spin–orbit, zero-point or thermal term, and no vibrations were calculated. The free atom is in each method's lowest state, which needn't be the real atom's.", "search": "The learned potentials PET-MAD-S v1.6.0 and PET-OMat-S v1.0.0 (with D3) and a third one relaxed 450 random, grown and altered starts, and any that split or came within 4.3 Å of its periodic image was dropped. r²SCAN+rVV10 at 450 eV on a 1×1 k-mesh shifted off Γ began to relax 22 of their low structures, and went on with 7, of which 4 had the full settings. A potential also chose some of the relaxations' steps, but every structure here ends on DFT's own forces (at most 0.06 eV/Å, or 0.08 in the other relaxed methods).", "definitions": "A cluster is heaped if an atom sits on top of others, or stands over 1.2 Å above one and clearly further from the slab, so an upright one counts. Any other is called flat, and can be tilted, puckered or even three-dimensional. Either may be a saddle. One under which a bond of the slab has parted counts apart, as reacted. Reactions, alloying and defects weren't searched for. But for their difference, the energies are of the lower of flat and heaped, and a positive binding is a gain.", "known_errors": "This method missed our own marks against measurements. In r²SCAN+rVV10, dimers' binding on metals had a median error of 47% (0.09 eV; always guessing the measured median gives 34%), too strong in 6 of 14, with the right sign in 10 of 11 changes over 0.1 eV. Lone atoms' binding, nearly all on metals, had a median error of 26% (0.53 eV; always guessing the measured median gives 15%), too strong in 21 of 26, with the right sign in 48 of 62 changes over 0.1 eV. Whether the flat cluster of six is the lower gave the observed wetting in 50 of 59 pairs, and wrongly said 'wets' in 9 and 'does not wet' in 0, while guessing that metals alone are wetted gets 50. No nitride, silica or passivated face was among these. A search of twice the effort from another seed, on 25 random pairs of this sort, ended over 0.1 eV lower for 8 of 129 structures and as much higher for 1 (by at most 1.2 eV, or 11% of that one's binding against free atoms). It found 6 forms that the first hadn't, and missed 3. With a denser mesh (and a metal one layer thicker) or a wider sheet, the binding per atom of 12 clusters of four against free atoms moved by at most 0.09 eV (2%). Heaped less flat moved by at most 0.11 eV (10% of its mean size), but for one case whose new search missed the lowest heap, by 2.0 eV.", "doubts": ["Some of these results are doubtful; see the notes after them."], "energies_eV": {"heaped less flat, for the whole cluster (positive if flat is lower)": {"r²SCAN+rVV10": 0.13, "PBEsol": -0.11, "rev-vdW-DF2": 0.12, "HSE06+D3(BJ)": 0.19}, "binding per atom, against lone adatoms": {"r²SCAN+rVV10": 1.35, "PBEsol": 1.29, "rev-vdW-DF2": 1.32, "HSE06+D3(BJ)": 1.23}, "binding of the last atom, against a lone adatom": {"r²SCAN+rVV10": 2.2, "PBEsol": 2.06, "rev-vdW-DF2": 2.14}, "energy per atom over the bulk metal": {"r²SCAN+rVV10": 2.67, "PBEsol": 2.86, "rev-vdW-DF2": 2.7}, "binding per atom, against free atoms": {"r²SCAN+rVV10": 4.0, "PBEsol": 4.9, "rev-vdW-DF2": 4.46, "HSE06+D3(BJ)": 3.49}, "binding against two clusters, of 2 and 2 atoms": {"r²SCAN+rVV10": 2.28, "PBEsol": 2.54, "rev-vdW-DF2": 2.59, "HSE06+D3(BJ)": 1.96}}, "agreement_on_the_sign": {"heaped less flat, for the whole cluster (positive if flat is lower)": "the methods disagree", "binding per atom, against lone adatoms": "all 4 methods agree"}, "structures_in_r²SCAN+rVV10": {"surface_cell_ang": [[11.97, 0.0], [-4.98, 11.11]], "flat": {"shape": "planar", "raised_atoms": 0, "distances_between_neighbours_ang": [2.28, 2.29, 2.4, 2.4], "each_atom's_nearest_in_the_slab_ang": ["O 2.02", "O 2.21", "O 2.27, O 2.52", "O 2.23"], "heights_over_the_clean_slab's_highest_atom_but_H_ang": [1.28, 1.07, 0.96, 1.23], "largest_move_of_a_slab_atom_but_H_ang": 0.69, "bader_charge_e": 0.31, "atoms'_Hirshfeld_moments_muB": [1.6, 1.1, 1.8, 1.3], "moment_of_the_cell_muB": 6.0, "highest_filled_and_lowest_empty_level_on_the_mesh_from_the_vacuum_eV": [-4.65, -3.7], "binding_within_the_cluster_lifted_off_and_frozen_eV": 10.12, "binding_of_that_frozen_cluster_to_the_slab_eV": 5.87, "distance_to_its_periodic_image_ang": 8.7, "atoms_from_its_middle_ang": ["Ru -0.03 -1.61 0.15", "Ru 1.66 -0.08 -0.07", "Ru 0.03 1.68 -0.17", "Ru -1.65 0.00 0.09"], "nearest_slab_atoms_ang": ["O -0.36 -3.19 -1.07", "O 3.18 -0.67 -1.55", "O -3.19 -0.56 -1.42", "O 0.11 3.77 -1.07", "O -0.03 1.62 -2.69", "Zr 1.10 -0.23 -2.55", "Zr -1.99 1.07 -2.33", "O -0.88 -0.87 -2.71", "Zr -2.04 -2.39 -2.07", "Zr 1.35 3.20 -2.62", "O -2.59 3.14 -1.69"]}, "heaped": {"shape": "three-dimensional", "raised_atoms": 1, "distances_between_neighbours_ang": [2.28, 2.3, 2.46, 2.55, 2.77, 2.88], "each_atom's_nearest_in_the_slab_ang": ["Zr 4.01", "O 2.08, O 2.14", "O 2.14", "O 2.07, O 2.17"], "heights_over_the_clean_slab's_highest_atom_but_H_ang": [2.48, 0.57, 1.18, 0.67], "largest_move_of_a_slab_atom_but_H_ang": 0.43, "bader_charge_e": 0.31, "atoms'_Hirshfeld_moments_muB": [1.0, 0.8, 1.5, 0.5], "moment_of_the_cell_muB": 4.0, "highest_filled_and_lowest_empty_level_on_the_mesh_from_the_vacuum_eV": [-4.34, -3.61], "binding_within_the_cluster_lifted_off_and_frozen_eV": 9.68, "binding_of_that_frozen_cluster_to_the_slab_eV": 6.18, "distance_to_its_periodic_image_ang": 9.7, "atoms_from_its_middle_ang": ["Ru -0.21 0.26 1.26", "Ru -0.56 1.45 -0.66", "Ru 1.55 -0.41 -0.05", "Ru -0.78 -1.31 -0.55"], "nearest_slab_atoms_ang": ["O -1.54 -1.14 -2.48", "O -0.61 3.47 -1.19", "O 2.58 -1.04 -1.81", "O -0.76 1.33 -2.79", "O -1.14 -3.36 -1.16", "Zr 0.50 -0.49 -2.61", "Zr 0.67 2.92 -2.75", "Zr -2.74 0.69 -2.35", "Zr -2.87 -2.79 -2.18", "Zr 3.58 1.01 -2.07", "O -3.31 2.82 -1.75", "O -3.91 -0.93 -1.66", "O 0.94 -2.54 -3.18"]}}, "states_in_HSE06+D3(BJ)": {"flat": {"moment_of_the_cell_muB": 6.0, "highest_filled_and_lowest_empty_level_on_the_mesh_from_the_vacuum_eV": [-4.9, -3.05]}, "heaped": {"moment_of_the_cell_muB": 4.0, "highest_filled_and_lowest_empty_level_on_the_mesh_from_the_vacuum_eV": [-4.66, -3.2]}, "clean slab": {"band_edges_from_the_vacuum_on_a_2x2_mesh_through_Gamma_eV": [-7.54, -2.34]}, "D3's_part_of_heaped_less_flat_which_can_jump_with_coordination_eV": 0.25}, "lone_adatom": {"binding_against_the_free_atom_eV": {"r²SCAN+rVV10": 2.65, "PBEsol": 3.61, "rev-vdW-DF2": 3.14, "HSE06+D3(BJ)": 2.26}, "in_r²SCAN+rVV10": {"each_atom's_nearest_in_the_slab_ang": ["O 2.00, O 2.07"], "heights_over_the_clean_slab's_highest_atom_but_H_ang": [0.22], "largest_move_of_a_slab_atom_but_H_ang": 0.65, "bader_charge_e": 0.19, "atoms'_Hirshfeld_moments_muB": [0.0], "moment_of_the_cell_muB": 0.0, "highest_filled_and_lowest_empty_level_on_the_mesh_from_the_vacuum_eV": [-4.52, -2.83]}}, "free_atom's_unpaired_electrons": {"r²SCAN+rVV10": 4.0, "PBEsol": 4.0, "rev-vdW-DF2": 4.0, "HSE06+D3(BJ)": 4.0}, "bulk_metal_cohesive_energy_eV": {"r²SCAN+rVV10": 6.67, "PBEsol": 7.77, "rev-vdW-DF2": 7.16}, "clean_slab_in_r²SCAN+rVV10": {"band_edges_from_the_vacuum_on_a_2x2_mesh_through_Gamma_eV": [-6.85, -2.73]}, "other_runs": "Those of the lone adatom, the clean slab and the other references are in this pair's record of two atoms, and each smaller cluster's in its own.", "notes_on_the_results": {"doubts": ["With 1 Ru a reacted structure lies lower in r²SCAN+rVV10, so the intact ones that the energies use are only metastable.", "The program questioned the state or energy of the lone adatom in HSE06+D3(BJ) (dispersion_reference_change), the flat cluster in HSE06+D3(BJ) (dispersion_reference_change) and the heaped cluster in HSE06+D3(BJ) (dispersion_reference_change)."]}, "run_times": ["relaxations with a learned potential, and not DFT, 5 runs (112 atoms): 1 to 18 s each on one shared H100.", "search for a cluster's structures on the learned potential PET-MAD-S v1.6.0 (112 atoms): 1,216 s on 8 vCPUs (AMD EPYC).", "search for a cluster's structures on the learned potential PET-OMat-S v1.0.0 (112 atoms): 452 s on 8 vCPUs (AMD EPYC).", "r²SCAN+rVV10 points of a first look at a cluster, in the DFT code, 11 runs (112 atoms): 334 to 1,635 s each on 8 vCPUs (AMD EPYC, AMD EPYC 9755, Intel Xeon).", "r²SCAN+rVV10 points of a first look at a cluster (first steps chosen on PET-MAD-S v1.6.0, corrected to them), in the DFT code, 7 runs (112 atoms): 493 to 1,206 s each on 8 vCPUs (AMD EPYC, AMD EPYC 9755, Intel Xeon).", "r²SCAN+rVV10 points of a first look at a cluster (first steps chosen on PET-OMat-S v1.0.0, corrected to them), in the DFT code, 4 runs (112 atoms): 989 to 1,638 s each on 8 vCPUs (AMD EPYC 9755, Intel Xeon).", "r²SCAN+rVV10 points that relax a cluster (first steps chosen on PET-MAD-S v1.6.0, corrected to them), in the DFT code, 3 runs (112 atoms): 212 to 413 s each on 8 vCPUs (AMD EPYC, AMD EPYC 9755).", "r²SCAN+rVV10 points that relax a cluster (first steps chosen on PET-OMat-S v1.0.0, corrected to them), in the DFT code, 2 runs (112 atoms): 186 to 827 s each on 8 vCPUs (AMD EPYC).", "r²SCAN+rVV10 points that relax a cluster, in the DFT code, 2 runs (112 atoms): 501 to 523 s each on 8 vCPUs (AMD EPYC).", "r²SCAN+rVV10 points that relax a cluster, with the search for lower states (first steps chosen on PET-MAD-S v1.6.0, corrected to them), in the DFT code, 3 runs (112 atoms): 2,599 to 3,506 s each on 16 vCPUs (AMD EPYC, Intel Xeon, Intel Xeon 6975P-C).", "r²SCAN+rVV10 points that relax a cluster, with the search for lower states, in the DFT code (112 atoms): 5,367 s on 16 vCPUs (Intel Xeon).", "PBEsol points that relax a cluster, with the search for lower states (first steps chosen on PET-MAD-S v1.6.0, corrected to them), in the DFT code, 2 runs (112 atoms): 758 to 978 s each on 16 vCPUs (AMD EPYC, Intel Xeon).", "rev-vdW-DF2 points that relax a cluster, with the search for lower states (first steps chosen on PET-MAD-S v1.6.0, corrected to them), in the DFT code, 2 runs (112 atoms): 771 to 785 s each on 16 vCPUs (AMD EPYC, Intel Xeon).", "HSE06+D3(BJ) single point of a cluster on its slab, with the search for lower states, in the DFT code, 2 runs (112 atoms): 204 to 376 s each on one H100.", "r²SCAN+rVV10 single points of a cluster lifted off its slab, with the search for lower states, in the DFT code, 2 runs (4 atoms): 281 to 360 s each on 8 vCPUs (AMD EPYC)."]}